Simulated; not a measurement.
{"property": "nucleation of a metal on a surface: a small cluster, flat against heaped", "metal": "Ag", "atoms": 4, "substrate": "bare TiC(100)", "series": ["Ag clusters on bare TiC(100), by the number of atoms", "Clusters of 4 atoms on bare TiC(100), by the metal", "Clusters of 4 Ag atoms, by the substrate"], "slab": "The slab was cut from the bulk crystal, with 4 atomic layers. The lowest 2 are held at the bulk's places. Its cell has 104 atoms. ", "method": "Plane-wave PAW DFT, with a dipole correction, a 3×3 k-mesh and 0.15 eV of Gaussian smearing, from which the energies are extrapolated to none. r²SCAN+rVV10 (cutoff 450 eV) chose the structures. RPBE (420 eV) and PBEsol (420 eV) relaxed those again wherever they give a value, with no wider search. All are on r²SCAN+rVV10's lattice. In the DFT code each final energy had a search for lower electronic states with collinear spins, which doesn't try every magnetic order. There is no spin–orbit, zero-point or thermal term, and no vibrations were calculated. The free atom is in each method's lowest state, which needn't be the real atom's.", "search": "The learned potentials PET-MAD-S v1.6.0 and PET-OMat-S v1.0.0 (with D3) and a third one relaxed 450 random, grown and altered starts, and any that split or came within 4.3 Å of its periodic image was dropped. r²SCAN+rVV10 at 450 eV on a 2×2 k-mesh shifted off Γ began to relax 17 of their low structures, and went on with 5, of which 4 had the full settings. A potential also chose some of the relaxations' steps, but every structure here ends on DFT's own forces (at most 0.06 eV/Å, or 0.08 in the other relaxed methods).", "definitions": "A cluster is heaped if an atom sits on top of others, or stands over 1.2 Å above one and clearly further from the slab, so an upright one counts. Any other is called flat, and can be tilted, puckered or even three-dimensional. Either may be a saddle. One under which a bond of the slab has parted counts apart, as reacted. Reactions, alloying and defects weren't searched for. But for their difference, the energies are of the lower of flat and heaped, and a positive binding is a gain.", "known_errors": "This method missed our own marks against measurements. In r²SCAN+rVV10, dimers' binding on metals had a median error of 47% (0.09 eV; always guessing the measured median gives 34%), too strong in 6 of 14, with the right sign in 10 of 11 changes over 0.1 eV. Lone atoms' binding, nearly all on metals, had a median error of 26% (0.53 eV; always guessing the measured median gives 15%), too strong in 21 of 26, with the right sign in 48 of 62 changes over 0.1 eV. Whether the flat cluster of six is the lower gave the observed wetting in 50 of 59 pairs, and wrongly said 'wets' in 9 and 'does not wet' in 0, while guessing that metals alone are wetted gets 50. No nitride, silica or passivated face was among these. A search of twice the effort from another seed, on 25 random pairs of this sort, ended over 0.1 eV lower for 8 of 129 structures and as much higher for 1 (by at most 1.2 eV, or 11% of that one's binding against free atoms). It found 6 forms that the first hadn't, and missed 3. With a denser mesh (and a metal one layer thicker) or a wider sheet, the binding per atom of 12 clusters of four against free atoms moved by at most 0.09 eV (2%). Heaped less flat moved by at most 0.11 eV (10% of its mean size), but for one case whose new search missed the lowest heap, by 2.0 eV.", "energies_eV": {"heaped less flat, for the whole cluster (positive if flat is lower)": {"r²SCAN+rVV10": -0.06, "RPBE": -0.41, "PBEsol": -0.05}, "binding per atom, against lone adatoms": {"r²SCAN+rVV10": 0.54, "RPBE": 0.48, "PBEsol": 0.55}, "binding of the last atom, against a lone adatom": {"r²SCAN+rVV10": 0.69, "RPBE": 0.42, "PBEsol": 0.71}, "energy per atom over the bulk metal": {"r²SCAN+rVV10": 0.81, "RPBE": 0.51, "PBEsol": 0.72}, "binding per atom, against free atoms": {"r²SCAN+rVV10": 2.36, "RPBE": 1.51, "PBEsol": 2.36}, "binding against two clusters, of 2 and 2 atoms": {"r²SCAN+rVV10": 1.15, "RPBE": 1.21, "PBEsol": 1.24}}, "agreement_on_the_sign": {"heaped less flat, for the whole cluster (positive if flat is lower)": "too close to tell, as a value is within 0.05 eV of zero", "binding per atom, against lone adatoms": "all 3 methods agree"}, "structures_in_r²SCAN+rVV10": {"surface_cell_ang": [[11.02, 0.0], [0.0, 11.02]], "flat": {"shape": "planar", "raised_atoms": 0, "distances_between_neighbours_ang": [2.71, 2.71, 2.71, 2.71, 3.05], "each_atom's_nearest_in_the_slab_ang": ["C 2.28", "C 2.16", "C 2.28", "C 2.16"], "heights_over_the_clean_slab's_highest_atom_but_H_ang": [2.22, 2.15, 2.22, 2.15], "largest_move_of_a_slab_atom_but_H_ang": 0.05, "bader_charge_e": 0.23, "atoms'_Hirshfeld_moments_muB": [0.0, 0.0, 0.0, 0.0], "moment_of_the_cell_muB": 0.0, "work_function_eV": 3.84, "binding_within_the_cluster_lifted_off_and_frozen_eV": 4.67, "binding_of_that_frozen_cluster_to_the_slab_eV": 4.71, "distance_to_its_periodic_image_ang": 6.7, "atoms_from_its_middle_ang": ["Ag -0.30 1.50 0.04", "Ag 2.20 0.44 -0.04", "Ag 0.30 -1.50 0.04", "Ag -2.20 -0.44 -0.04"], "nearest_slab_atoms_ang": ["C 2.17 0.43 -2.20", "C -2.17 -0.43 -2.20", "C -0.43 2.15 -2.14", "C 0.43 -2.15 -2.14", "Ti 0.00 0.00 -2.30", "Ti -4.26 -0.86 -2.31", "Ti 4.26 0.86 -2.31", "Ti 1.72 2.58 -2.30", "Ti -1.72 -2.58 -2.30", "Ti -2.58 1.72 -2.30", "Ti 2.58 -1.73 -2.30"]}, "heaped": {"shape": "three-dimensional", "raised_atoms": 1, "distances_between_neighbours_ang": [2.71, 2.71, 2.72, 2.77, 2.77, 3.23], "each_atom's_nearest_in_the_slab_ang": ["C 2.19", "Ti 4.43", "C 2.15", "C 2.19"], "heights_over_the_clean_slab's_highest_atom_but_H_ang": [2.15, 4.25, 2.14, 2.15], "largest_move_of_a_slab_atom_but_H_ang": 0.06, "bader_charge_e": 0.3, "atoms'_Hirshfeld_moments_muB": [0.0, 0.0, 0.0, 0.0], "moment_of_the_cell_muB": 0.0, "work_function_eV": 3.38, "binding_within_the_cluster_lifted_off_and_frozen_eV": 4.21, "binding_of_that_frozen_cluster_to_the_slab_eV": 5.23, "distance_to_its_periodic_image_ang": 7.9, "atoms_from_its_middle_ang": ["Ag -1.00 1.45 -0.52", "Ag -0.16 -0.03 1.58", "Ag 1.52 0.30 -0.53", "Ag -0.37 -1.72 -0.52"], "nearest_slab_atoms_ang": ["C 1.59 0.32 -2.68", "C -1.01 2.02 -2.63", "C -0.15 -2.25 -2.63", "Ti -0.60 -0.12 -2.83", "Ti -3.14 1.59 -2.79", "Ti -2.30 -2.67 -2.79", "Ti 1.15 2.47 -2.79", "Ti 2.01 -1.84 -2.79", "Ti 3.69 0.74 -2.79", "C -2.70 -0.54 -2.68"]}}, "lone_adatom": {"binding_against_the_free_atom_eV": {"r²SCAN+rVV10": 1.82, "RPBE": 1.02, "PBEsol": 1.82}, "in_r²SCAN+rVV10": {"each_atom's_nearest_in_the_slab_ang": ["C 2.09"], "heights_over_the_clean_slab's_highest_atom_but_H_ang": [2.11], "largest_move_of_a_slab_atom_but_H_ang": 0.03, "bader_charge_e": 0.19, "atoms'_Hirshfeld_moments_muB": [0.0], "moment_of_the_cell_muB": 0.0, "work_function_eV": 3.76}}, "free_atom's_unpaired_electrons": {"r²SCAN+rVV10": 1.0, "RPBE": 1.0, "PBEsol": 1.0}, "bulk_metal_cohesive_energy_eV": {"r²SCAN+rVV10": 3.17, "RPBE": 2.02, "PBEsol": 3.09}, "clean_slab_in_r²SCAN+rVV10": {"work_function_eV": 4.5}, "other_runs": "Those of the lone adatom, the clean slab and the other references are in this pair's record of two atoms, and each smaller cluster's in its own.", "run_times": ["relaxations with a learned potential, and not DFT, 5 runs (108 atoms): 1 to 13 s each on one shared H100.", "search for a cluster's structures on the learned potential PET-MAD-S v1.6.0 (108 atoms): 338 s on 8 vCPUs (AMD EPYC).", "search for a cluster's structures on the learned potential PET-OMat-S v1.0.0 (108 atoms): 292 s on 8 vCPUs (AMD EPYC).", "r²SCAN+rVV10 points of a first look at a cluster, in the DFT code, 7 runs (108 atoms): 91 to 175 s each on 8 vCPUs (AMD EPYC, AMD EPYC 9755).", "r²SCAN+rVV10 points of a first look at a cluster (first steps chosen on PET-MAD-S v1.6.0, corrected to them), in the DFT code, 5 runs (108 atoms): 87 to 125 s each on 8 vCPUs (AMD EPYC, AMD EPYC 9755).", "r²SCAN+rVV10 points of a first look at a cluster (first steps chosen on PET-OMat-S v1.0.0, corrected to them), in the DFT code, 5 runs (108 atoms): 77 to 645 s each on 8 vCPUs (AMD EPYC, AMD EPYC 9755, Intel Xeon).", "r²SCAN+rVV10 points that relax a cluster (first steps chosen on PET-OMat-S v1.0.0, corrected to them), in the DFT code (108 atoms): 142 s on 8 vCPUs (AMD EPYC 9755).", "r²SCAN+rVV10 points that relax a cluster, with the search for lower states, in the DFT code, 2 runs (108 atoms): 383 to 496 s each on 32 vCPUs (AMD EPYC 9755, Intel Xeon).", "r²SCAN+rVV10 points that relax a cluster, with the search for lower states (first steps chosen on PET-MAD-S v1.6.0, corrected to them), in the DFT code, 2 runs (108 atoms): 469 to 479 s each on 32 vCPUs (AMD EPYC 9755, Intel Xeon).", "RPBE points that relax a cluster, with the search for lower states, in the DFT code, 2 runs (108 atoms): 217 s each on 32 vCPUs (AMD EPYC).", "PBEsol points that relax a cluster, with the search for lower states, in the DFT code, 2 runs (108 atoms): 178 to 343 s each on 32 vCPUs (AMD EPYC).", "r²SCAN+rVV10 single points of a cluster lifted off its slab, with the search for lower states, in the DFT code, 2 runs (4 atoms): 67 to 151 s each on 8 vCPUs (AMD EPYC)."]}